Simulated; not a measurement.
{"material": "Pm-3m MgAg(111) on P6₃mc CdS(10-10)", "family": "metals on semiconductors and insulators", "design": {"substrate": "CdS", "film": "MgAg", "fit": 1}, "method": "One abrupt interface between two stoichiometric slabs in vacuum, at 0 K, with the film strained to the substrate. Indices are on the axes of each space group's standard setting. Each crystal was relaxed beforehand in r²SCAN+rVV10 in VASP. The learned potential PET-MAD ranked its faces and endings, and with D3 chose the arrangement, and but for magnetic metals and some other magnets set the film's thinning and inner displacements and each slab's far face, which DFT holds as they are. r²SCAN+rVV10 in our DFT code (PAW, 480 eV, dipole correction) relaxed up to 6 Å on each side of the interface, and the same atoms of each slab alone, for up to three pairs of endings. The values are those of the pair with the highest work of separation less the cost of its two cuts, which is the potential's less what the bare slabs gain in DFT. Band edges are those of the unstrained bulk crystals in HSE06, plus any spin–orbit shift from r²SCAN in VASP, lined up by the atoms' potentials in each slab's middle, and followed to the interface along any field there.", "check_against_measurements": {"summary": "The barriers were compared with published measurements on 249 pairs, whatever face was measured and with a pair's two barriers related by its measured gap, and were 0.45 eV off for electrons and 0.53 for holes (root mean square), with the largest misses on wide gaps. Their differences between two substrates under one metal beat predicting none, though for electrons only narrowly without the gaps of over 5 eV, but those between two metals on one substrate didn't: they were 0.44 eV off against 0.38, though 70% of those measured at 0.2 eV or more had the right sign. The works were compared with those of 62 pairs, mostly from liquid drops on ceramics or glass and then raised by 28% (the median by which the solid metals' calculated surface energies exceed their liquids' measured surface tensions), and were 0.76 J/m² too high on average, most of all on nitrides, SiC and diamond, and their differences were worse than predicting none (1.04 against 0.54 J/m²). The dipole is unchecked. Where two metals' barriers were calculated to differ by 0.65 eV or more, the measured difference was typically a third of that, so a ranking of metals is the calculation's, and may not hold in real contacts. The 25 electron barriers that were calculated at 0.6 eV or less, with 1.5 eV or more for holes, were 0.5 eV too low on average. About a fifth of the library was added after this comparison: most of its magnets, ordered alloys and semimetals, every crystal of over 24 atoms, and those with Pr, Nd or a noble gas. Eleven electron barriers with those metals, seven of them Cr's, were then 0.77 eV off, or 0.43 without Cr on BN, which was 2.2 eV too low. Three more were stopped unfinished.", "properties": {"electron barrier": {"bar": "missed, with an error in a change of substrate of 0.63 eV, against a bar of 0.40 and 1.31 for predicting no change", "least_change_taken_as_resolved": "0.65 eV"}, "hole barrier": {"bar": "missed, with an error in a change of substrate of 0.80 eV, against a bar of 0.40 and 1.71 for predicting no change", "least_change_taken_as_resolved": "0.8 eV"}}, "failed": {"a barrier's change between two metals on one substrate": "an error of 0.44 eV, against a bar of 0.40 and 0.38 for predicting no change", "work of separation": "an error in a change of 1.04 J/m², against a bar of 0.45 and 0.54 for predicting no change"}}, "known_limit": "Against measurements of liquid metals on crystals with a gap, this method's works of separation did worse than predicting no change. They are those of ideal, clean faces, and can be many times the measured ones, above all on diamond, SiC and nitrides.", "warnings": ["Nothing tests how far the two crystals would react in time, or whether this interface could be grown. Other faces, endings or oxygen contents can give very different values."], "caution": "Some of these results are doubtful; see the notes after them.", "substrate": {"formula": "CdS", "space_group": "P6_3mc", "lattice_lengths_A": [4.149, 4.149, 6.761], "face": "(10-10)", "cells_in_the_ending": 1, "outer_planes_before_relaxing": "CdS, CdS at 1.2 Å", "on_the_relaxed_bare_face": "each element's outermost atom lies at a depth of 0.0 Å for S and 0.8 Å for Cd", "hse06_gap_eV": 2.19, "r2scan_rvv10_gap_without_spin_orbit_coupling_eV": 1.59, "spin_orbit_coupling_included": true, "bare_ionisation_energy_eV": 6.74, "bare_electron_affinity_eV": 4.55}, "film": {"formula": "MgAg", "space_group": "Pm-3m", "lattice_lengths_A": [3.286, 3.286, 3.286], "face": "(111)", "cells_in_the_ending": 1, "outer_planes_before_relaxing": "Mg, Ag at 0.9 Å, Mg at 1.9 Å, Ag at 2.8 Å", "on_the_relaxed_bare_face": "each element's outermost atom lies at a depth of 0.0 Å for Mg and 0.9 Å for Ag", "note": "The lattice lengths are the unstrained crystal's, and the bare levels the strained film's.", "bare_work_function_eV": 3.43}, "fit": "3 cells of MgAg(111) on 2 of CdS(10-10), with [11-2] along [1-21-3], in 56.1 Å² and 90 atoms; the film is strained by +3.1% and −3.0% in the plane and +0.3% along its normal", "values": {"electron_barrier_eV": 0.1, "hole_barrier_eV": 2.09, "work_of_separation_J_per_m2": 1.18, "shortest_distance_across_A": 2.44, "interface_dipole_eV": -1.21}, "standard_errors": {"electron_barrier_eV": 0.2, "hole_barrier_eV": 0.2, "interface_dipole_eV": 0.2}, "definitions": {"electron_barrier_eV": "The substrate's conduction edge less the Fermi level.", "hole_barrier_eV": "The Fermi level less the substrate's valence edge.", "work_of_separation_J_per_m2": "The energy to part the interface into two relaxed slabs, with the film still strained.", "shortest_distance_across_A": "The shortest distance between an atom of the substrate and one of the film.", "interface_dipole_eV": "How far joining raises the film's levels against the substrate's, from where a common vacuum level puts them.", "standard_errors": "Rough allowances for tied endings, a field in a slab, charge in r²SCAN's bands or a semimetal's gap on the k-mesh. They aren't statistical, and leave out the method's own error."}, "search": ["the learned potential PET-MAD, with D3's dispersion, relaxed 32 placings of 2 pairs of endings, and has a work of separation of 1.29 J/m² for this one", "CdS ends, before relaxing and in one cell of its face, in CdS, CdS at 1.2 Å", "MgAg ends, before relaxing and in one cell of its face, in Mg, Ag at 0.9 Å, Mg at 1.9 Å, Ag at 2.8 Å"], "other_endings": ["in the same DFT with MgAg ending in Ag, Mg at 0.9 Å, Ag at 1.9 Å, Mg at 2.8 Å, which ranks 0.10 J/m² behind: electron barrier 0.24 eV, hole barrier 1.95 eV, dipole −0.87 eV and work of separation 1.09 J/m², with a bare work function of 3.92 eV for MgAg and Mg–S nearest across (its joined cell's furthest atom, of Cd, moved 0.58 Å; less sure, for charge in r²SCAN's own bands)"], "bonding": "shortest distance across 2.44 Å (Mg–S, the film's atom first); contacts within 1.17 times their covalent radii and 0.7 Å of both atoms' shortest: Mg–S 5.3 per nm² at 2.44–2.62 Å, Ag–Cd 3.6 per nm² at 2.73–2.75 Å, Ag–S 1.8 per nm² at 2.85 Å, Mg–Cd 3.6 per nm² at 2.89–2.91 Å", "structure": {"cell_A": [[4.149, 6.761, 0.0], [-4.149, 6.761, 0.0], [0.0, 0.0, 48.0]], "symbols": "Cd S Cd S Cd S Cd S Cd S Cd S Cd S Cd S Cd S Cd S Cd S Cd S Cd S Cd S Cd S Cd S Cd S Cd S Cd S Cd S Cd S Cd S Cd S Cd S Ag Mg Ag Mg Ag Mg Ag Mg Ag Mg Ag Mg Ag Mg Ag Mg Ag Mg Ag Mg Ag Mg Ag Mg Ag Mg Ag Mg Ag Mg Ag Mg Ag Mg Ag Mg Ag Mg Ag Mg Ag Mg", "substrate_atoms": 48, "positions_from_the_learned_potential_A": [[-2.07, 6.3, 8.17], [2.07, 4.02, 7.42], [0.0, 3.36, 8.66], [0.0, 0.77, 8.81], [0.0, 6.71, 11.23], [0.0, 10.94, 11.13], [2.07, 3.38, 12.35], [-2.07, 7.6, 12.35], [-2.07, 6.76, 14.75], [2.07, 4.22, 14.75], [0.0, 3.38, 15.95], [0.0, 0.84, 15.95], [-0.0, 6.76, 18.34], [-0.0, 10.98, 18.34], [2.07, 3.38, 19.54], [-2.07, 7.6, 19.54], [-2.07, 6.76, 21.93], [2.07, 4.22, 21.93], [0.0, 3.4, 23.16], [0.04, 0.84, 23.15], [-0.17, 6.75, 25.33], [-0.19, 10.87, 25.57], [1.8, 4.64, 26.98], [-1.94, 7.3, 27.11], [2.08, 6.3, 8.17], [-2.07, 4.02, 7.42], [0.0, 10.13, 8.66], [0.0, 7.54, 8.81], [0.0, 13.47, 11.23], [0.0, 4.18, 11.13], [-2.07, 3.38, 12.35], [2.07, 7.6, 12.35], [2.07, 6.76, 14.75], [-2.07, 4.22, 14.75], [0.0, 10.14, 15.95], [0.0, 7.6, 15.95], [-0.0, 0.0, 18.34], [-0.0, 4.22, 18.34], [-2.07, 3.38, 19.54], [2.07, 7.6, 19.54], [2.07, 6.76, 21.93], [-2.07, 4.22, 21.93], [-0.0, 10.21, 23.12], [-0.01, 7.66, 23.06], [-3.81, 6.63, 25.44], [-0.34, 4.2, 25.6], [1.74, 9.87, 26.93], [2.17, 7.38, 26.28], [-3.25, 7.26, 40.58], [-1.8, 9.51, 39.9], [-0.38, 7.26, 39.1], [-3.06, 7.26, 37.94], [-1.62, 9.51, 37.05], [-0.19, 7.26, 36.16], [-2.88, 7.26, 35.19], [-1.5, 9.51, 34.23], [-0.09, 7.26, 33.36], [-2.76, 7.25, 32.43], [-1.34, 9.5, 31.33], [0.16, 7.27, 30.56], [-2.7, 7.25, 29.77], [-1.11, 9.32, 28.53], [0.9, 9.51, 40.58], [-1.8, 5.01, 39.9], [-0.38, 2.75, 39.1], [1.09, 9.51, 37.94], [-1.62, 5.01, 37.05], [-0.19, 2.75, 36.16], [1.27, 9.51, 35.19], [-1.5, 5.01, 34.23], [-0.08, 2.74, 33.33], [1.37, 9.53, 32.39], [-1.32, 5.03, 31.27], [0.07, 2.76, 30.44], [1.53, 9.62, 29.63], [-1.09, 5.21, 28.43], [0.9, 5.01, 40.58], [2.35, 7.26, 39.9], [-0.38, 11.77, 39.1], [1.09, 5.01, 37.94], [2.53, 7.26, 37.05], [-0.19, 11.77, 36.16], [1.27, 5.01, 35.19], [2.65, 7.26, 34.23], [-0.09, 11.77, 33.34], [1.36, 5.0, 32.4], [2.86, 7.26, 31.35], [0.05, 11.75, 30.46], [1.51, 4.93, 29.64], [2.69, 7.27, 28.63]], "relaxed_positions_A": [[-2.07, 6.3, 8.17], [2.07, 4.02, 7.42], [0.0, 3.36, 8.66], [0.0, 0.77, 8.81], [0.0, 6.71, 11.23], [0.0, 10.94, 11.13], [2.07, 3.38, 12.35], [-2.07, 7.6, 12.35], [-2.07, 6.76, 14.75], [2.07, 4.22, 14.75], [0.0, 3.38, 15.95], [0.0, 0.84, 15.95], [0.0, 6.76, 18.34], [0.0, 10.98, 18.34], [2.07, 3.38, 19.54], [-2.07, 7.6, 19.54], [-2.07, 6.76, 21.93], [2.07, 4.22, 21.93], [0.01, 3.39, 23.17], [0.04, 0.84, 23.12], [-0.14, 6.75, 25.35], [-0.14, 10.89, 25.57], [1.84, 4.65, 26.97], [-1.92, 7.31, 27.08], [2.08, 6.3, 8.17], [-2.07, 4.02, 7.42], [0.0, 10.13, 8.66], [0.0, 7.54, 8.81], [0.0, 13.47, 11.23], [0.0, 4.18, 11.13], [-2.07, 3.38, 12.35], [2.07, 7.6, 12.35], [2.07, 6.76, 14.75], [-2.07, 4.22, 14.75], [0.0, 10.14, 15.95], [0.0, 7.6, 15.95], [0.0, 0.0, 18.34], [0.0, 4.22, 18.34], [-2.07, 3.38, 19.54], [2.07, 7.6, 19.54], [2.07, 6.76, 21.93], [-2.07, 4.22, 21.93], [-0.0, 10.2, 23.15], [-0.01, 7.66, 23.05], [-3.78, 6.64, 25.44], [-0.28, 4.19, 25.56], [1.82, 9.88, 26.93], [2.2, 7.39, 26.26], [-3.27, 7.27, 40.74], [-1.82, 9.53, 40.06], [-0.4, 7.27, 39.26], [-3.08, 7.27, 38.1], [-1.64, 9.52, 37.21], [-0.2, 7.27, 36.32], [-2.9, 7.27, 35.34], [-1.51, 9.52, 34.39], [-0.1, 7.27, 33.4], [-2.8, 7.26, 32.51], [-1.41, 9.5, 31.41], [0.13, 7.28, 30.58], [-2.78, 7.27, 29.8], [-1.13, 9.3, 28.56], [0.88, 9.52, 40.74], [-1.82, 5.02, 40.06], [-0.4, 2.77, 39.26], [1.07, 9.52, 38.1], [-1.64, 5.02, 37.21], [-0.2, 2.76, 36.32], [1.25, 9.52, 35.34], [-1.51, 5.02, 34.39], [-0.1, 2.76, 33.41], [1.33, 9.54, 32.46], [-1.39, 5.05, 31.37], [0.02, 2.79, 30.48], [1.5, 9.65, 29.64], [-1.14, 5.26, 28.5], [0.88, 5.02, 40.74], [2.33, 7.27, 40.06], [-0.4, 11.78, 39.26], [1.07, 5.02, 38.1], [2.51, 7.27, 37.21], [-0.2, 11.78, 36.32], [1.25, 5.02, 35.34], [2.64, 7.27, 34.39], [-0.11, 11.78, 33.43], [1.32, 5.01, 32.46], [2.82, 7.28, 31.46], [0.0, 11.76, 30.49], [1.49, 4.93, 29.66], [2.65, 7.29, 28.65]], "largest_force_eV_per_A": 0.019}, "notes_on_the_results": {"warnings": ["The Fermi level has reached r²SCAN's own conduction band, whose carriers hold it back, so the barriers are less sure. The edges are read just behind the relaxed atoms.", "The joined cell has rearranged, moving an atom of Cd in CdS by 1.3 Å, and another search could end elsewhere."]}, "run_times": ["structure search with the learned potential PET-MAD and D3 (90 atoms): 181 s on 16 vCPUs (AMD EPYC).", "r²SCAN+rVV10 potentials and edges of a bulk crystal in our DFT code (4 atoms): 5 s on 16 vCPUs (Intel Xeon).", "HSE06 band edges of a bulk crystal in our DFT code (4 atoms): 23 s on 16 vCPUs (Intel Xeon).", "r²SCAN+rVV10 relaxation of a slab in our DFT code, 5 runs (42 to 90 atoms): 26 to 177 s each on 16 vCPUs (AMD EPYC, Intel Xeon).", "r²SCAN+rVV10 single point of a slab in our DFT code, 5 runs (42 to 90 atoms): 59 to 330 s each on 16 vCPUs (AMD EPYC)."]}